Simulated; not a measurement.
{"material": "amorphous Y₃₆Si₃₄Al₃₀ oxide", "family": "silicate, aluminate and oxynitride glasses", "design": {"Al": 30, "Mg": 0, "Sr": 0, "La": 0, "Y": 36, "Sc": 0, "Ta": 0, "Ti": 0, "nitrogen": 0}, "nominal_atomic_percent": {"Y": 13.48, "Si": 12.73, "Al": 11.24, "O": 62.55}, "method": "One small cell of this glass, which a learned potential quenched from the melt. r²SCAN in the DFT code relaxed the atoms without spin, in a cell whose volume the potential had set, and HSE06 was run on the result. A gap lies between a cell's highest filled and lowest empty levels at Γ, so tail and defect states count. The formation energy is from the elements' crystals and O₂ and N₂ molecules, with no correction. The quench is many orders of magnitude faster than any real melt's, and the glass has no hydrogen or pores, so a deposited film may be denser or lighter. This composition may crystallise or unmix when it is really melted.", "check_against_measurements": "None of these values has been checked against measurements.", "atoms_in_the_cell": {"Al": 9, "O": 50, "Si": 10, "Y": 11}, "shows_crystalline_order": false, "formation_energy_ev_per_atom": -3.322, "r2scan_gap_ev": 4.536, "hse06_gap_ev": 5.595, "relaxation": {"converged": true, "steps": 5, "energy_change_ev": -0.067, "largest_force_left_ev_per_angstrom": 0.05}, "structure_from_the_learned_potential": {"cubic_cell_side_angstrom": 10.17, "positions_angstrom": {"Al": [[4.231, 0.047, 3.987], [5.712, 7.713, 9.173], [2.763, 8.067, 3.215], [0.749, 9.652, 3.946], [3.759, 9.314, 0.934], [0.109, 9.878, 7.056], [5.058, 6.824, 1.963], [5.413, 4.631, 9.542], [10.042, 6.594, 3.145]], "O": [[6.658, 7.747, 5.489], [8.699, 6.614, 4.295], [4.472, 4.613, 5.095], [5.006, 8.348, 7.742], [6.776, 5.09, 5.923], [2.513, 9.765, 4.19], [5.733, 2.684, 1.316], [9.606, 2.567, 2.827], [5.656, 5.208, 1.151], [10.036, 10.151, 5.328], [6.544, 3.939, 3.491], [1.422, 3.034, 4.661], [2.285, 8.471, 1.497], [7.937, 3.989, 1.0], [3.578, 6.465, 2.869], [0.538, 4.944, 3.175], [0.776, 5.921, 6.06], [3.115, 7.379, 5.543], [5.829, 6.044, 8.619], [9.224, 1.116, 7.565], [6.007, 2.604, 5.943], [2.84, 6.074, 7.691], [4.096, 1.684, 7.747], [0.527, 2.096, 0.403], [5.048, 10.039, 5.494], [7.882, 9.111, 3.662], [7.303, 8.371, 9.605], [1.735, 3.58, 8.174], [9.13, 3.899, 8.234], [1.487, 5.685, 9.835], [8.74, 8.751, 7.232], [3.734, 4.268, 9.488], [1.357, 8.293, 7.309], [6.568, 7.044, 2.788], [0.132, 0.086, 2.376], [4.406, 8.974, 2.725], [4.825, 7.845, 0.503], [8.406, 0.984, 0.95], [2.986, 9.542, 9.397], [4.575, 1.638, 3.436], [9.221, 3.741, 5.219], [9.527, 6.925, 1.482], [6.127, 3.262, 8.63], [6.635, 0.928, 7.797], [9.771, 8.977, 9.644], [1.559, 0.763, 7.48], [3.222, 3.332, 1.973], [0.974, 7.856, 3.675], [3.841, 0.952, 0.96], [9.046, 6.595, 8.634]], "Si": [[0.038, 3.555, 3.952], [6.572, 3.976, 1.856], [8.678, 8.169, 8.735], [5.611, 2.15, 7.502], [5.982, 3.985, 5.05], [2.441, 4.878, 8.787], [9.825, 1.483, 1.631], [1.91, 6.925, 6.541], [7.396, 7.59, 4.057], [4.307, 2.162, 1.953]], "Y": [[7.246, 9.944, 5.941], [3.481, 9.726, 7.055], [1.498, 7.949, 9.776], [8.124, 2.087, 9.135], [8.458, 8.962, 1.477], [2.459, 1.677, 9.374], [5.069, 6.524, 6.458], [9.542, 5.072, 10.161], [0.395, 2.625, 6.744], [8.812, 5.534, 6.55], [2.835, 4.524, 3.664]]}}, "structure_relaxed_by_dft": {"cubic_cell_side_angstrom": 10.17, "positions_angstrom": {"Al": [[4.238, 0.052, 3.979], [5.719, 7.712, 9.171], [2.755, 8.082, 3.204], [0.743, 9.646, 3.956], [3.753, 9.325, 0.929], [0.118, 9.872, 7.074], [5.054, 6.848, 1.971], [5.429, 4.628, 9.541], [10.032, 6.588, 3.154]], "O": [[6.648, 7.752, 5.478], [8.687, 6.586, 4.303], [4.454, 4.599, 5.087], [5.045, 8.358, 7.732], [6.754, 5.09, 5.928], [2.515, 9.762, 4.173], [5.752, 2.683, 1.307], [9.588, 2.561, 2.829], [5.646, 5.211, 1.159], [10.062, 10.17, 5.35], [6.529, 3.947, 3.497], [1.412, 3.02, 4.621], [2.282, 8.498, 1.499], [7.931, 4.014, 1.013], [3.57, 6.485, 2.871], [0.517, 4.94, 3.167], [0.78, 5.924, 6.073], [3.115, 7.419, 5.581], [5.849, 6.046, 8.627], [9.236, 1.12, 7.569], [6.002, 2.599, 5.94], [2.845, 6.087, 7.703], [4.093, 1.681, 7.743], [0.528, 2.073, 0.414], [5.051, 10.045, 5.49], [7.922, 9.077, 3.672], [7.314, 8.368, 9.621], [1.744, 3.57, 8.175], [9.133, 3.89, 8.233], [1.477, 5.673, 9.829], [8.721, 8.749, 7.24], [3.749, 4.288, 9.473], [1.343, 8.293, 7.331], [6.573, 7.064, 2.783], [0.114, 0.082, 2.382], [4.418, 8.984, 2.712], [4.822, 7.858, 0.495], [8.399, 0.98, 0.95], [3.002, 9.535, 9.392], [4.578, 1.642, 3.426], [9.219, 3.73, 5.22], [9.534, 6.949, 1.49], [6.126, 3.265, 8.611], [6.627, 0.92, 7.798], [9.773, 8.975, 9.633], [1.563, 0.756, 7.503], [3.242, 3.335, 1.946], [0.971, 7.848, 3.685], [3.855, 0.958, 0.942], [9.037, 6.591, 8.632]], "Si": [[0.027, 3.553, 3.946], [6.566, 3.984, 1.865], [8.681, 8.162, 8.742], [5.606, 2.143, 7.5], [5.963, 3.986, 5.057], [2.441, 4.881, 8.783], [9.812, 1.477, 1.633], [1.902, 6.936, 6.553], [7.406, 7.574, 4.063], [4.324, 2.159, 1.938]], "Y": [[7.225, 9.935, 5.95], [3.474, 9.714, 7.053], [1.506, 7.943, 9.784], [8.127, 2.068, 9.116], [8.461, 8.971, 1.49], [2.458, 1.676, 9.375], [5.057, 6.524, 6.453], [9.535, 5.079, 10.16], [0.42, 2.619, 6.734], [8.814, 5.512, 6.544], [2.827, 4.506, 3.638]]}}, "run_times": ["a learned potential's quench at 7 K/ps in LAMMPS, 4 melts to a run, 4 runs (398 to 403 atoms): 4,131 to 4,655 s each on 4 vCPUs (AMD EPYC).", "a learned potential's quench of 6 small cells in LAMMPS (80 atoms): 230 s on 4 vCPUs (AMD EPYC).", "r²SCAN relaxation, 6 runs (80 to 83 atoms): 24 to 59 s each on 16 vCPUs (AMD EPYC, Intel Xeon).", "r²SCAN single point, 6 runs (80 to 83 atoms): 7 to 15 s each on 16 vCPUs (AMD EPYC, Intel Xeon).", "HSE06 single point, 6 runs (80 to 83 atoms): 12 to 36 s each on 16 vCPUs (AMD EPYC, Intel Xeon)."]}